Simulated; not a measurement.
{"material": "Pm-3m BaNbO₃(111) on R-3c Ga₂O₃(0001)", "family": "metals on semiconductors and insulators", "design": {"substrate": "Ga2O3 R-3c", "film": "BaNbO3", "fit": 1}, "method": "One abrupt interface between two stoichiometric slabs in vacuum, at 0 K, with the film strained to the substrate. Indices are on the axes of each space group's standard setting. Each crystal was relaxed beforehand in r²SCAN+rVV10 in VASP. The learned potential PET-MAD ranked its faces and endings, and with D3 chose the arrangement, and but for magnetic metals and some other magnets set the film's thinning and inner displacements and each slab's far face, which DFT holds as they are. r²SCAN+rVV10 in our DFT code (PAW, 480 eV, dipole correction) relaxed up to 6 Å on each side of the interface, and the same atoms of each slab alone, for up to three pairs of endings. The values are those of the pair with the highest work of separation less the cost of its two cuts, which is the potential's less what the bare slabs gain in DFT. Band edges are those of the unstrained bulk crystals in HSE06, plus any spin–orbit shift from r²SCAN in VASP, lined up by the atoms' potentials in each slab's middle, and followed to the interface along any field there.", "check_against_measurements": {"summary": "The barriers were compared with published measurements on 249 pairs, whatever face was measured and with a pair's two barriers related by its measured gap, and were 0.45 eV off for electrons and 0.53 for holes (root mean square), with the largest misses on wide gaps. Their differences between two substrates under one metal beat predicting none, though for electrons only narrowly without the gaps of over 5 eV, but those between two metals on one substrate didn't: they were 0.44 eV off against 0.38, though 70% of those measured at 0.2 eV or more had the right sign. The works were compared with those of 62 pairs, mostly from liquid drops on ceramics or glass and then raised by 28% (the median by which the solid metals' calculated surface energies exceed their liquids' measured surface tensions), and were 0.76 J/m² too high on average, most of all on nitrides, SiC and diamond, and their differences were worse than predicting none (1.04 against 0.54 J/m²). The dipole is unchecked. Where two metals' barriers were calculated to differ by 0.65 eV or more, the measured difference was typically a third of that, so a ranking of metals is the calculation's, and may not hold in real contacts. The 25 electron barriers that were calculated at 0.6 eV or less, with 1.5 eV or more for holes, were 0.5 eV too low on average. About a fifth of the library was added after this comparison: most of its magnets, ordered alloys and semimetals, every crystal of over 24 atoms, and those with Pr, Nd or a noble gas. Eleven electron barriers with those metals, seven of them Cr's, were then 0.77 eV off, or 0.43 without Cr on BN, which was 2.2 eV too low. Three more were stopped unfinished.", "properties": {"electron barrier": {"bar": "missed, with an error in a change of substrate of 0.63 eV, against a bar of 0.40 and 1.31 for predicting no change", "least_change_taken_as_resolved": "0.65 eV"}, "hole barrier": {"bar": "missed, with an error in a change of substrate of 0.80 eV, against a bar of 0.40 and 1.71 for predicting no change", "least_change_taken_as_resolved": "0.8 eV"}}, "failed": {"a barrier's change between two metals on one substrate": "an error of 0.44 eV, against a bar of 0.40 and 0.38 for predicting no change", "work of separation": "an error in a change of 1.04 J/m², against a bar of 0.45 and 0.54 for predicting no change"}}, "known_limit": "Against measurements of liquid metals on crystals with a gap, this method's works of separation did worse than predicting no change. They are those of ideal, clean faces, and can be many times the measured ones, above all on diamond, SiC and nitrides. Our DFT code often warns that a k-mesh, which is shifted off Γ, lacks the crystal's symmetry. For 107 bulk crystals with that warning, the HSE06 gaps were within 0.1 eV of VASP's. Its effect on the slabs is untested.", "warnings": ["BaNbO₃ is taken to have no magnetic order, and so has no spin here, whether or not r²SCAN would give it a moment.", "Nothing tests how far the two crystals would react in time, or whether this interface could be grown. Other faces, endings or oxygen contents can give very different values."], "caution": "Some of these results are doubtful; see the notes after them.", "substrate": {"formula": "Ga2O3", "space_group": "R-3c", "lattice_lengths_A": [4.985, 4.985, 13.421], "face": "(0001)", "cells_in_the_ending": 1, "outer_planes_before_relaxing": "Ga, O₃ at 0.8 Å, Ga at 1.6 Å, Ga at 2.2 Å", "on_the_relaxed_bare_face": "each element's outermost atom lies at a depth of 0.0 Å for Ga and 0.1 Å for O", "hse06_gap_eV": 4.63, "r2scan_rvv10_gap_without_spin_orbit_coupling_eV": 3.53, "spin_orbit_coupling_included": true, "bare_ionisation_energy_eV": 7.95, "bare_electron_affinity_eV": 3.31}, "film": {"formula": "BaNbO3", "space_group": "Pm-3m", "lattice_lengths_A": [4.087, 4.087, 4.087], "face": "(111)", "cells_in_the_ending": 1, "outer_planes_before_relaxing": "Nb, BaO₃ at 1.2 Å, Nb at 2.4 Å", "on_the_relaxed_bare_face": "each element's outermost atom lies at a depth of 0.0 Å for Nb, 0.8 Å for O and 1.0 Å for Ba", "note": "The lattice lengths are the unstrained crystal's, and the bare levels the strained film's.", "bare_work_function_eV": 4.11}, "fit": "3 cells of BaNbO₃(111) on 4 of Ga₂O₃(0001), with [11-2] along [1-210], in 86.1 Å² and 235 atoms; the film is strained by −0.4% and −0.4% in the plane and +0.4% along its normal", "values": {"electron_barrier_eV": 0.03, "hole_barrier_eV": 4.61, "work_of_separation_J_per_m2": 2.32, "shortest_distance_across_A": 1.91, "interface_dipole_eV": 0.77}, "standard_errors": {"electron_barrier_eV": 0.2, "hole_barrier_eV": 0.2, "interface_dipole_eV": 0.2}, "definitions": {"electron_barrier_eV": "The substrate's conduction edge less the Fermi level.", "hole_barrier_eV": "The Fermi level less the substrate's valence edge.", "work_of_separation_J_per_m2": "The energy to part the interface into two relaxed slabs, with the film still strained.", "shortest_distance_across_A": "The shortest distance between an atom of the substrate and one of the film.", "interface_dipole_eV": "How far joining raises the film's levels against the substrate's, from where a common vacuum level puts them.", "standard_errors": "Rough allowances for tied endings, a field in a slab, charge in r²SCAN's bands or a semimetal's gap on the k-mesh. They aren't statistical, and leave out the method's own error."}, "search": ["the learned potential PET-MAD, with D3's dispersion, relaxed 32 placings of 2 pairs of endings, and has a work of separation of 2.42 J/m² for this one", "Ga₂O₃ ends, before relaxing and in one cell of its face, in Ga, O₃ at 0.8 Å, Ga at 1.6 Å, Ga at 2.2 Å", "BaNbO₃ ends, before relaxing and in one cell of its face, in Nb, BaO₃ at 1.2 Å, Nb at 2.4 Å"], "other_endings": ["in the same DFT with BaNbO₃ ending in BaO₃, Nb at 1.2 Å, BaO₃ at 2.4 Å, which ranks 0.81 J/m² behind: electron barrier 0.92 eV, hole barrier 3.72 eV, dipole −2.21 eV and work of separation 1.49 J/m², with a bare work function of 2.02 eV for BaNbO₃ and O–Ga nearest across (its joined cell's furthest atom, of Ga, moved 1.63 Å; less sure, for a rearranged joined cell)"], "bonding": "shortest distance across 1.91 Å (O–Ga, the film's atom first); contacts within 1.17 times their covalent radii and 0.7 Å of both atoms' shortest: O–Ga 1.2 per nm² at 1.91 Å, Nb–O 7.0 per nm² at 1.96–2.35 Å, Nb–Ga 4.6 per nm² at 2.51–2.90 Å, Ba–Ga 2.3 per nm² at 2.97–3.20 Å, Ba–O 1.2 per nm² at 3.10 Å", "structure": {"cell_A": [[9.971, 0.0, 0.0], [-4.985, 8.635, 0.0], [0.0, 0.0, 43.2]], "symbols": "Ga O O O Ga Ga O O O Ga Ga O O O Ga Ga O O O Ga Ga O O O Ga Ga O O O Ga Ga O O O Ga Ga O O O Ga Ga O O O Ga Ga O O O Ga Ga O O O Ga Ga O O O Ga Ga O O O Ga Ga O O O Ga Ga O O O Ga Ga O O O Ga Ga O O O Ga Ga O O O Ga Ga O O O Ga Ga O O O Ga Ga O O O Ga Ga O O O Ga Ga O O O Ga Ga O O O Ga Ga O O O Ga Ga O O O Ga Ga O O O Ga Ga O O O Ga Ga O O O Ga Ga O O O Ga Ga O O O Ga Ga O O O Ga Ba O O O Nb Ba O O O Nb Ba O O O Nb Ba O O O Nb Ba O O O Nb Ba O O O Nb Ba O O O Nb Ba O O O Nb Ba O O O Nb Ba O O O Nb Ba O O O Nb Ba O O O Nb Ba O O O Nb Ba O O O Nb Ba O O O Nb", "substrate_atoms": 160, "positions_from_the_learned_potential_A": [[-0.0, 2.88, 7.34], [1.77, 2.94, 7.48], [-0.94, 4.38, 7.48], [4.15, 1.32, 7.48], [2.49, 1.44, 8.37], [2.49, 4.32, 8.72], [3.26, 2.78, 9.72], [0.95, 1.43, 9.72], [3.27, 0.11, 9.72], [-0.0, 2.88, 10.58], [2.49, 1.44, 11.14], [-0.76, 1.57, 11.97], [1.51, 2.88, 11.97], [-0.76, 4.19, 11.97], [2.49, 4.32, 12.79], [-0.0, 2.88, 13.38], [0.76, 1.31, 14.21], [0.98, 4.32, 14.21], [3.25, 3.01, 14.21], [2.49, 1.44, 15.03], [2.49, 4.32, 15.62], [1.74, 0.13, 16.44], [4.01, 1.44, 16.44], [1.74, 2.75, 16.44], [-0.0, 2.88, 17.27], [2.49, 1.44, 17.86], [0.74, 4.18, 18.7], [-1.53, 2.87, 18.75], [0.75, 1.57, 18.73], [2.48, 4.33, 19.43], [0.0, 2.87, 20.1], [1.78, 3.0, 20.94], [-0.95, 4.29, 20.98], [4.24, 1.34, 21.03], [2.51, 1.42, 21.77], [2.64, 4.28, 22.15], [3.39, 2.84, 23.27], [1.1, 1.5, 23.13], [3.29, 0.22, 23.43], [0.31, 3.16, 23.87], [-2.49, 7.2, 7.34], [-0.73, 7.26, 7.48], [1.55, 0.06, 7.48], [1.66, 5.63, 7.48], [-0.0, 5.76, 8.37], [4.98, 0.0, 8.72], [0.77, 7.09, 9.72], [-1.54, 5.75, 9.72], [0.78, 4.42, 9.72], [-2.49, 7.2, 10.58], [-0.0, 5.76, 11.14], [-3.25, 5.89, 11.97], [-0.98, 7.2, 11.97], [-3.25, 8.51, 11.97], [-0.0, 8.64, 12.79], [-2.49, 7.2, 13.38], [-1.74, 5.63, 14.21], [-1.51, 8.64, 14.21], [0.76, 7.33, 14.21], [-0.0, 5.76, 15.03], [-0.0, 8.64, 15.62], [-0.76, 4.45, 16.44], [1.51, 5.76, 16.44], [-0.76, 7.07, 16.44], [-2.49, 7.2, 17.27], [-0.0, 5.76, 17.86], [-1.75, 8.52, 18.71], [-4.0, 7.18, 18.72], [-1.72, 5.89, 18.72], [-0.02, 8.61, 19.5], [-2.52, 7.17, 20.1], [-0.81, 7.34, 20.94], [1.54, 0.01, 20.92], [1.74, 5.64, 20.9], [-0.03, 5.79, 21.81], [4.92, 0.02, 22.34], [0.47, 7.12, 23.19], [-1.61, 5.69, 23.08], [1.06, 4.7, 23.16], [-2.59, 7.22, 23.82], [4.99, 2.88, 7.34], [6.75, 2.94, 7.48], [4.05, 4.38, 7.48], [9.14, 1.32, 7.48], [7.48, 1.44, 8.37], [7.48, 4.32, 8.72], [8.24, 2.78, 9.72], [5.94, 1.43, 9.72], [8.25, 0.11, 9.72], [4.98, 2.88, 10.58], [7.48, 1.44, 11.14], [4.23, 1.57, 11.97], [6.5, 2.88, 11.97], [4.23, 4.19, 11.97], [7.48, 4.32, 12.79], [4.99, 2.88, 13.38], [5.74, 1.31, 14.21], [5.97, 4.32, 14.21], [8.23, 3.01, 14.21], [7.48, 1.44, 15.03], [7.48, 4.32, 15.62], [6.72, 0.13, 16.44], [8.99, 1.44, 16.44], [6.72, 2.75, 16.44], [4.99, 2.88, 17.27], [7.48, 1.44, 17.86], [5.77, 4.17, 18.72], [3.48, 2.88, 18.72], [5.75, 1.56, 18.77], [-2.47, 4.34, 19.47], [5.02, 2.88, 20.11], [6.71, 2.91, 21.16], [4.14, 4.34, 20.95], [-0.78, 1.38, 21.04], [7.45, 1.3, 21.86], [7.49, 4.25, 22.26], [-1.52, 3.27, 23.84], [6.05, 1.24, 23.34], [8.46, 0.38, 23.33], [5.19, 2.72, 23.95], [2.49, 7.2, 7.34], [4.26, 7.26, 7.48], [6.54, 0.06, 7.48], [6.65, 5.63, 7.48], [4.98, 5.76, 8.37], [9.97, 0.0, 8.72], [5.75, 7.09, 9.72], [3.44, 5.75, 9.72], [5.76, 4.42, 9.72], [2.49, 7.2, 10.58], [4.99, 5.76, 11.14], [1.74, 5.89, 11.97], [4.01, 7.2, 11.97], [1.74, 8.51, 11.97], [4.99, 8.64, 12.79], [2.49, 7.2, 13.38], [3.25, 5.63, 14.21], [3.47, 8.64, 14.21], [5.74, 7.33, 14.21], [4.99, 5.76, 15.03], [4.99, 8.64, 15.62], [4.23, 4.45, 16.44], [6.5, 5.76, 16.44], [4.23, 7.07, 16.44], [2.49, 7.2, 17.27], [4.99, 5.76, 17.86], [3.24, 8.52, 18.72], [0.98, 7.19, 18.7], [3.27, 5.89, 18.7], [4.98, 8.62, 19.48], [2.48, 7.19, 20.09], [4.2, 7.38, 20.95], [1.51, 8.58, 20.99], [6.67, 5.58, 20.97], [4.97, 5.88, 21.87], [0.06, 0.09, 22.28], [5.68, 7.2, 23.12], [3.55, 5.56, 23.19], [6.06, 4.34, 23.69], [1.98, 6.35, 23.89], [-2.37, 5.11, 35.86], [0.14, 0.76, 35.53], [0.14, 3.69, 35.52], [7.58, 2.22, 35.52], [0.96, 5.1, 34.7], [-0.7, 2.23, 33.48], [-3.18, 6.52, 33.19], [6.79, 3.69, 33.19], [-0.73, 5.1, 33.19], [-2.36, 5.11, 32.17], [0.96, 5.1, 30.9], [-1.53, 3.67, 30.9], [-1.53, 6.54, 30.9], [0.96, 2.23, 30.9], [-0.71, 2.23, 29.78], [-2.34, 5.11, 28.61], [0.13, 0.78, 28.57], [0.14, 3.67, 28.55], [7.55, 2.23, 28.61], [1.05, 5.09, 27.3], [-0.75, 2.23, 26.47], [-3.19, 6.43, 26.39], [6.84, 3.71, 26.3], [-0.61, 5.12, 26.09], [-2.24, 5.0, 25.04], [2.62, 7.99, 35.86], [5.13, 3.64, 35.53], [5.13, 6.57, 35.52], [2.59, 5.1, 35.52], [-4.03, 7.98, 34.7], [4.28, 5.11, 33.48], [6.79, 0.76, 33.19], [1.8, 6.57, 33.19], [4.26, 7.98, 33.19], [2.62, 7.98, 32.17], [-4.03, 7.98, 30.9], [3.45, 6.54, 30.9], [8.44, 0.79, 30.9], [5.95, 5.1, 30.9], [4.27, 5.11, 29.74], [2.61, 7.96, 28.6], [5.05, 3.68, 28.5], [5.08, 6.54, 28.58], [2.63, 5.11, 28.57], [-3.98, 7.9, 27.38], [4.32, 5.21, 25.96], [6.77, 0.83, 26.24], [1.86, 6.61, 26.26], [4.34, 7.99, 26.15], [2.86, 8.41, 25.03], [2.62, 2.23, 35.86], [0.14, 6.52, 35.53], [5.13, 0.81, 35.52], [-2.39, 7.98, 35.52], [5.94, 2.23, 34.7], [-0.7, 7.98, 33.48], [1.8, 3.64, 33.19], [1.8, 0.81, 33.19], [4.26, 2.23, 33.19], [2.62, 2.23, 32.17], [5.95, 2.23, 30.9], [3.45, 0.79, 30.9], [3.45, 3.67, 30.9], [0.96, 7.98, 30.9], [-0.7, 7.99, 29.73], [2.61, 2.23, 28.57], [0.13, 6.55, 28.52], [5.05, 0.81, 28.49], [-2.35, 7.98, 28.57], [5.93, 2.29, 27.35], [-0.57, 7.97, 26.11], [1.93, 3.6, 26.24], [1.81, 0.73, 26.15], [4.41, 2.37, 25.7], [2.36, 2.05, 24.89]], "relaxed_positions_A": [[-0.0, 2.88, 7.34], [1.77, 2.94, 7.48], [-0.94, 4.38, 7.48], [4.15, 1.32, 7.48], [2.49, 1.44, 8.37], [2.49, 4.32, 8.72], [3.26, 2.78, 9.72], [0.95, 1.43, 9.72], [3.27, 0.11, 9.72], [-0.0, 2.88, 10.58], [2.49, 1.44, 11.14], [-0.76, 1.57, 11.97], [1.51, 2.88, 11.97], [-0.76, 4.19, 11.97], [2.49, 4.32, 12.79], [0.0, 2.88, 13.38], [0.76, 1.31, 14.21], [0.98, 4.32, 14.21], [3.25, 3.01, 14.21], [2.49, 1.44, 15.03], [2.49, 4.32, 15.62], [1.74, 0.13, 16.44], [4.01, 1.44, 16.44], [1.74, 2.75, 16.44], [0.0, 2.88, 17.27], [2.49, 1.44, 17.86], [0.75, 4.18, 18.66], [-1.53, 2.87, 18.7], [0.74, 1.57, 18.69], [2.49, 4.33, 19.43], [0.01, 2.87, 20.1], [1.79, 2.99, 20.9], [-0.95, 4.29, 20.93], [4.23, 1.34, 20.94], [2.51, 1.41, 21.8], [2.64, 4.27, 22.13], [3.36, 2.84, 23.23], [1.08, 1.52, 23.11], [3.29, 0.24, 23.26], [0.26, 3.15, 23.87], [-2.49, 7.2, 7.34], [-0.73, 7.26, 7.48], [1.55, 0.06, 7.48], [1.66, 5.63, 7.48], [-0.0, 5.76, 8.37], [4.98, 0.0, 8.72], [0.77, 7.09, 9.72], [-1.54, 5.75, 9.72], [0.78, 4.42, 9.72], [-2.49, 7.2, 10.58], [-0.0, 5.76, 11.14], [-3.25, 5.89, 11.97], [-0.98, 7.2, 11.97], [-3.25, 8.51, 11.97], [0.0, 8.64, 12.79], [-2.49, 7.2, 13.38], [-1.74, 5.63, 14.21], [-1.51, 8.64, 14.21], [0.76, 7.33, 14.21], [0.0, 5.76, 15.03], [0.0, 8.64, 15.62], [-0.76, 4.45, 16.44], [1.51, 5.76, 16.44], [-0.76, 7.07, 16.44], [-2.49, 7.2, 17.27], [0.0, 5.76, 17.86], [-1.75, 8.51, 18.65], [-4.01, 7.19, 18.68], [-1.74, 5.88, 18.68], [-0.02, 8.61, 19.48], [-2.54, 7.17, 20.1], [-0.81, 7.34, 20.86], [1.52, 0.03, 20.88], [1.73, 5.63, 20.83], [-0.05, 5.8, 21.79], [4.94, 0.05, 22.29], [0.51, 7.13, 23.06], [-1.64, 5.71, 23.04], [1.03, 4.69, 23.11], [-2.53, 7.27, 23.8], [4.99, 2.88, 7.34], [6.75, 2.94, 7.48], [4.05, 4.38, 7.48], [9.14, 1.32, 7.48], [7.48, 1.44, 8.37], [7.48, 4.32, 8.72], [8.24, 2.78, 9.72], [5.94, 1.43, 9.72], [8.25, 0.11, 9.72], [4.98, 2.88, 10.58], [7.48, 1.44, 11.14], [4.23, 1.57, 11.97], [6.5, 2.88, 11.97], [4.23, 4.19, 11.97], [7.48, 4.32, 12.79], [4.99, 2.88, 13.38], [5.74, 1.31, 14.21], [5.97, 4.32, 14.21], [8.23, 3.01, 14.21], [7.48, 1.44, 15.03], [7.48, 4.32, 15.62], [6.72, 0.13, 16.44], [8.99, 1.44, 16.44], [6.72, 2.75, 16.44], [4.99, 2.88, 17.27], [7.48, 1.44, 17.86], [5.77, 4.17, 18.68], [3.48, 2.88, 18.67], [5.74, 1.57, 18.71], [-2.47, 4.33, 19.48], [5.02, 2.88, 20.09], [6.75, 2.93, 21.06], [4.12, 4.34, 20.88], [-0.79, 1.37, 21.01], [7.45, 1.31, 21.87], [7.48, 4.24, 22.27], [-1.58, 3.28, 23.76], [6.02, 1.32, 23.23], [8.42, 0.37, 23.32], [5.15, 2.76, 23.92], [2.49, 7.2, 7.34], [4.26, 7.26, 7.48], [6.54, 0.06, 7.48], [6.65, 5.63, 7.48], [4.98, 5.76, 8.37], [9.97, 0.0, 8.72], [5.75, 7.09, 9.72], [3.44, 5.75, 9.72], [5.76, 4.42, 9.72], [2.49, 7.2, 10.58], [4.99, 5.76, 11.14], [1.74, 5.89, 11.97], [4.01, 7.2, 11.97], [1.74, 8.51, 11.97], [4.99, 8.64, 12.79], [2.49, 7.2, 13.38], [3.25, 5.63, 14.21], [3.47, 8.64, 14.21], [5.74, 7.33, 14.21], [4.99, 5.76, 15.03], [4.99, 8.64, 15.62], [4.23, 4.45, 16.44], [6.5, 5.76, 16.44], [4.23, 7.07, 16.44], [2.49, 7.2, 17.27], [4.99, 5.76, 17.86], [3.25, 8.52, 18.68], [0.98, 7.2, 18.66], [3.26, 5.89, 18.65], [4.98, 8.62, 19.51], [2.49, 7.19, 20.09], [4.2, 7.37, 20.92], [1.51, 8.62, 20.92], [6.66, 5.58, 20.92], [4.98, 5.88, 21.89], [0.05, 0.1, 22.32], [5.73, 7.2, 23.09], [3.54, 5.58, 23.11], [6.0, 4.37, 23.58], [1.95, 6.31, 23.86], [-2.36, 5.11, 35.89], [0.15, 0.76, 35.56], [0.15, 3.69, 35.56], [7.58, 2.22, 35.55], [0.96, 5.1, 34.73], [-0.7, 2.22, 33.51], [-3.17, 6.52, 33.22], [6.8, 3.69, 33.22], [-0.72, 5.1, 33.23], [-2.36, 5.1, 32.2], [0.97, 5.1, 30.94], [-1.53, 3.66, 30.94], [-1.53, 6.54, 30.94], [0.97, 2.22, 30.94], [-0.71, 2.22, 29.79], [-2.35, 5.11, 28.64], [0.15, 0.78, 28.58], [0.14, 3.68, 28.57], [7.55, 2.22, 28.64], [1.02, 5.12, 27.35], [-0.75, 2.24, 26.52], [-3.21, 6.36, 26.42], [6.86, 3.71, 26.28], [-0.59, 5.1, 26.09], [-2.25, 5.01, 25.05], [2.62, 7.99, 35.89], [5.14, 3.64, 35.56], [5.13, 6.57, 35.56], [2.6, 5.09, 35.55], [-4.02, 7.98, 34.73], [4.29, 5.1, 33.51], [6.8, 0.76, 33.22], [1.81, 6.56, 33.22], [4.27, 7.98, 33.23], [2.63, 7.98, 32.2], [-4.02, 7.98, 30.94], [3.46, 6.54, 30.94], [8.45, 0.78, 30.94], [5.95, 5.1, 30.94], [4.28, 5.11, 29.76], [2.62, 7.98, 28.64], [5.07, 3.68, 28.52], [5.07, 6.55, 28.62], [2.62, 5.11, 28.61], [-3.98, 7.91, 27.37], [4.31, 5.2, 26.08], [6.79, 0.81, 26.24], [1.88, 6.63, 26.37], [4.34, 7.99, 26.17], [2.84, 8.33, 25.06], [2.62, 2.23, 35.89], [0.15, 6.52, 35.56], [5.13, 0.81, 35.56], [-2.39, 7.97, 35.55], [5.95, 2.22, 34.73], [-0.7, 7.98, 33.51], [1.81, 3.64, 33.22], [1.81, 0.81, 33.22], [4.27, 2.22, 33.23], [2.63, 2.22, 32.2], [5.95, 2.22, 30.94], [3.46, 0.78, 30.94], [3.46, 3.66, 30.94], [0.97, 7.98, 30.94], [-0.7, 7.98, 29.75], [2.61, 2.22, 28.63], [0.11, 6.54, 28.55], [5.06, 0.81, 28.52], [-2.35, 7.96, 28.6], [5.95, 2.29, 27.37], [-0.57, 7.97, 26.22], [2.02, 3.57, 26.28], [1.8, 0.71, 26.15], [4.44, 2.36, 25.65], [2.35, 2.12, 24.95]], "largest_force_eV_per_A": 0.049}, "notes_on_the_results": {"warnings": ["The Fermi level has reached r²SCAN's own conduction band, whose carriers hold it back, so the barriers are less sure. The edges are read just behind the relaxed atoms."]}, "run_times": ["structure search with the learned potential PET-MAD and D3 (235 atoms): 726 s on 16 vCPUs (Intel Xeon).", "r²SCAN+rVV10 potentials and edges of a bulk crystal in our DFT code (10 atoms): 5 s on 16 vCPUs (AMD EPYC).", "HSE06 band edges of a bulk crystal in our DFT code (10 atoms): 7 s on 16 vCPUs (AMD EPYC).", "r²SCAN+rVV10 relaxation of a slab in our DFT code, 5 runs (75 to 235 atoms): 96 to 1,023 s each on 16 vCPUs (AMD EPYC, Intel Xeon).", "r²SCAN+rVV10 single point of a slab in our DFT code, 2 runs (235 atoms): 300 to 331 s each on 60 vCPUs (AMD EPYC, Intel Xeon).", "r²SCAN+rVV10 single point of a slab in our DFT code, 3 runs (75 to 160 atoms): 67 to 229 s each on 16 vCPUs (Intel Xeon)."]}